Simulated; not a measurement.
{"formula": "NiAsTe", "space_group": "Pmn2_1", "property": "orbital make-up of the electronic states", "method": {"name": "r²SCAN, with Löwdin's projections of the states", "program": "our DFT code", "known_error": "In our tests on 61 crystals, our DFT code and VASP agreed within 0.05 eV on a centre and 1 point on a share nine times in ten, but another choice of orbitals often changes a share by 10 to 60% of itself, and typically moves a centre by 0.1 eV, or by 0.3 for an early metal's d and 0.7 for a metal's p."}, "notes": ["Our DFT code projects the states on free atoms' orbitals, made orthogonal by Löwdin's method, and our own script averages over energy, so counts and shares are approximate.", "A shell's centre is the mean energy of the middle 80% of its filled states, over all its element's atoms, and its marks are the means around their 10% and 90% points. Its count includes its share of the bonds, so a formally empty shell has one too.", "Energies are from the Fermi level, and states are counted down to −12 eV, or −17 for As 4s, As 4p, Te 5s and Te 5p. A shell may have gaps between its marks, so its centre is a mean and needn't be a level. Weight in a distant band can pull a mark far out, and the centre too.", "Densities of states are of both spins, and are converged to about 5%, except beside narrow peaks and in dips. Those at the Fermi level are averaged over about 0.1 eV, so beside a steep edge they take in its tail.", "The rest of the states lies in shells that aren't named, such as most elements' outer s, or in no orbital, as between the atoms. Most metals' empty p shells aren't projected on, so their neighbours' counts and shares take in part of that weight.", "These states are calculated without spin–orbit coupling, which would split Te 5p."], "values": {"filled_shells": {"As 4s": {"electrons_per_atom": 1.8, "centre_eV": -11.17, "lower_mark_eV": -13.4, "upper_mark_eV": -5.9}, "As 4p": {"electrons_per_atom": 3.5, "centre_eV": -3.76, "lower_mark_eV": -7.2, "upper_mark_eV": -1.3}, "Ni 3d": {"electrons_per_atom": 8.8, "centre_eV": -2.56, "lower_mark_eV": -4.0, "upper_mark_eV": -1.4}, "Te 5s": {"electrons_per_atom": 1.9, "centre_eV": -12.13, "lower_mark_eV": -13.9, "upper_mark_eV": -7.0}, "Te 5p": {"electrons_per_atom": 4.1, "centre_eV": -4.1, "lower_mark_eV": -7.3, "upper_mark_eV": -1.3}}, "states_at_the_fermi_level_per_eV_per_atom": 0.56, "mean_states_per_eV_per_atom_in_ranges_from_the_fermi_level": {"−1.5 to 0 eV": 0.39, "−0.3 to 0 eV": 0.52, "0 to 0.3 eV": 0.5, "0 to 1.5 eV": 0.52}, "shares_at_the_fermi_level_percent": {"Ni 3d": 43, "Te 5p": 23, "As 4p": 22, "As 4s": 5, "Te 5s": 3, "the rest": 3}, "states_at_the_fermi_level_per_eV_per_atom_of_its_element": {"As 4s": 0.079, "As 4p": 0.38, "Ni 3d": 0.72, "Te 5s": 0.057, "Te 5p": 0.39}}, "structure": {"cell": {"a": 3.812, "b": 5.038, "c": 6.072}, "sites": [["As", "2a", 0, 0.0283, 0], ["Ni", "2a", 0, 0.2256, 0.3624], ["Te", "2a", 0, 0.46, 0.7362]], "relaxed_in": "r²SCAN", "starting_structure": "a guess, made by putting other elements into a known structure and scaling its cell"}, "ground_state": {"method": "r²SCAN", "program": "our DFT code", "energy_above_hull_meV_per_atom": 57, "magnetic_order": "none"}, "notes_on_the_results": {"notes": ["Within 1.5 eV of the Fermi level the density of states, per eV and atom and averaged over about 0.1 eV, is highest (0.63) at +0.95 eV. Within 1.5 eV of the Fermi level it is lowest (0.24) at −0.85 eV.", "The remaining notes are on the crystal's structure and ground state.", "Another structure of this formula, one built by analogy with a form of FeAsTe, in space group P2_1/c, lies 10 meV per atom below the crystal."]}, "run_times": {"this_property": ["Our DFT code, r²SCAN single point with density of states (6 atoms, 378 k-points, 2,431-point k-mesh for the density of states): 33 s on 16 vCPUs (Intel Xeon)."]}}